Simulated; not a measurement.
{"formula": "LaAu3Ga3", "space_group": "Pmmn", "property": "orbital make-up of the electronic states", "method": {"name": "r²SCAN, with Löwdin's projections of the states", "program": "our DFT code", "known_error": "In our tests on 61 crystals, our DFT code and VASP agreed within 0.05 eV on a centre and 1 point on a share nine times in ten, but another choice of orbitals often changes a share by 10 to 60% of itself, and typically moves a centre by 0.1 eV, or by 0.3 for an early metal's d and 0.7 for a metal's p."}, "notes": ["Our DFT code projects the states on free atoms' orbitals, made orthogonal by Löwdin's method, and our own script averages over energy, so counts and shares are approximate.", "A shell's centre is the mean energy of the middle 80% of its filled states, over all its element's atoms, and its marks are the means around their 10% and 90% points. Its count includes its share of the bonds, so a formally empty shell has one too.", "Energies are from the Fermi level, and states are counted down to −12 eV, or −17 for La 5d, Ga 4s and Ga 4p. A shell may have gaps between its marks, so its centre is a mean and needn't be a level. Weight in a distant band can pull a mark far out, and the centre too.", "Densities of states are of both spins, and are converged to about 5%, except beside narrow peaks and in dips. Those at the Fermi level are averaged over about 0.1 eV, so beside a steep edge they take in its tail.", "The rest of the states lies in shells that aren't named, such as most elements' outer s, or in no orbital, as between the atoms. Most metals' empty p shells aren't projected on, so their neighbours' counts and shares take in part of that weight.", "The d shell of La is wide enough to take in part of the neighbours' states, so its weight in the filled states and at the Fermi level can be too high.", "The f shell of La is empty in the free atom, so its count is mixed in from other states, and its weight in the filled states and at the Fermi level depends much on the projection.", "These states are calculated without spin–orbit coupling, which would split Au 5d."], "structure": {"origin_choice": 2, "cell": {"a": 4.52, "b": 6.969, "c": 8.745}, "sites": [["La", "2a", 0.25, 0.25, 0.2479], ["Au", "2b", 0.25, 0.75, 0.0685], ["Au", "4e", 0.25, 0.019, 0.5989], ["Ga", "2b", 0.25, 0.75, 0.3781], ["Ga", "4e", 0.25, 0.0526, 0.8895]], "relaxed_in": "r²SCAN", "starting_structure": "a guess, made by putting other elements into another crystal's structure, and relaxing or resizing it with learned potentials"}, "values": {"filled_shells": {"La 5d": {"electrons_per_atom": 2.1, "centre_eV": -2.95, "lower_mark_eV": -7.4, "upper_mark_eV": -0.4}, "La 4f": {"electrons_per_atom": 0.2, "centre_eV": -2.05, "lower_mark_eV": -5.7, "upper_mark_eV": -0.2}, "Au 5d": {"electrons_per_atom": 9.5, "centre_eV": -5.2, "lower_mark_eV": -6.5, "upper_mark_eV": -3.7}, "Ga 4s": {"electrons_per_atom": 1.3, "centre_eV": -6.48, "lower_mark_eV": -9.5, "upper_mark_eV": -1.4}, "Ga 4p": {"electrons_per_atom": 2.2, "centre_eV": -3.61, "lower_mark_eV": -7.7, "upper_mark_eV": -0.7}}, "states_at_the_fermi_level_per_eV_per_atom": 0.3, "mean_states_per_eV_per_atom_in_ranges_from_the_fermi_level": {"−1.5 to 0 eV": 0.39, "−0.3 to 0 eV": 0.3, "0 to 0.3 eV": 0.35, "0 to 1.5 eV": 0.34}, "shares_at_the_fermi_level_percent": {"Ga 4p": 40, "La 5d": 26, "Au 5d": 9, "Ga 4s": 7, "La 4f": 4, "the rest": 13}, "states_at_the_fermi_level_per_eV_per_atom_of_its_element": {"La 5d": 0.56, "La 4f": 0.088, "Au 5d": 0.067, "Ga 4s": 0.051, "Ga 4p": 0.28}}, "ground_state": {"method": "r²SCAN", "program": "our DFT code", "energy_above_hull_meV_per_atom": 0, "magnetic_order": "none"}, "notes_on_the_results": {"notes": ["Within 1.5 eV of the Fermi level the density of states, per eV and atom and averaged over about 0.1 eV, is highest (0.69) at the upper end of that range. Within 1.5 eV of the Fermi level it is lowest (0.28) at +1.25 eV."]}, "run_times": {"this_property": ["Our DFT code, r²SCAN single point with density of states (14 atoms, 160 k-points, 1,200-point k-mesh for the density of states): 61 s on 16 vCPUs (AMD EPYC)."]}}